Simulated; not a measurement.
{"formula": "Y2NbRh3", "space_group": "R-3m", "property": "Bader charges", "method": {"name": "r²SCAN, with Bader's analysis of the density", "program": "our DFT code", "known_error": "In our tests on over 100 crystals, our DFT code's and VASP's mean charges of an element differed by 0.01 e in the median, and by about 0.3 e at most, in perchlorates, where our DFT code's match a calculation with all the electrons."}, "notes": ["A Bader charge is not an oxidation state: in a salt it's usually smaller, and in an alloy it also counts how the atoms share the space.", "Our own script averages the atoms' charges, and gives any maximum of the density on a bond between two like atoms of a non-metal or metalloid to those atoms.", "Electrons between the atoms, as in an electride, count as an atom's unless the density has a maximum there."], "structure": {"cell": {"a": 5.662, "c": 12.102}, "sites": [["Y", "6c", 0, 0, 0.3713], ["Nb", "3a", 0, 0, 0], ["Rh", "9d", 0.5, 0, 0.5]], "relaxed_in": "r²SCAN", "starting_structure": "a guess, made by putting other elements into another crystal's structure, and relaxing or resizing it with learned potentials"}, "values": {"mean_charges_e": {"Y": 1.61, "Nb": 0.74, "Rh": -1.32}, "mean_basin_volumes_Å3": {"Y": 15.0, "Nb": 16.2, "Rh": 21.9}}, "ground_state": {"method": "r²SCAN", "program": "our DFT code", "energy_above_hull_meV_per_atom": 0, "magnetic_order": "none"}, "run_times": {"this_property": ["Our DFT code, r²SCAN single point with Bader charges (6 atoms, 784 k-points): 16 s on 4 vCPUs (AMD EPYC)."]}}